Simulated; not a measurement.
{"material": "P-3m1 HfS₂(0001) on P6₃/mmc BN(0001)", "family": "junctions of semiconductors and insulators", "design": {"substrate": "BN", "film": "HfS2", "fit": 1}, "method": "One abrupt interface between two stoichiometric slabs in vacuum, at 0 K, with the film strained to the substrate. Indices are on the axes of each space group's standard setting. Each crystal was relaxed beforehand in r²SCAN+rVV10 in VASP. The learned potential PET-MAD ranked its faces and endings, and with D3 chose the arrangement, and but for magnetic metals and some other magnets set the film's thinning and inner displacements and each slab's far face, which DFT holds as they are. r²SCAN+rVV10 in our DFT code (PAW, 480 eV, dipole correction) relaxed up to 6 Å on each side of the interface, and the same atoms of each slab alone, for up to three pairs of endings. The values are those of the pair with the highest work of separation less the cost of its two cuts, which is the potential's less what the bare slabs gain in DFT. Band edges are those of the unstrained bulk crystals in HSE06, plus any spin–orbit shift from r²SCAN in VASP, lined up by the atoms' potentials in each slab's middle, and followed to the interface along any field there.", "check_against_measurements": {"summary": "The valence offsets were compared with published measurements on 103 pairs, whatever face was measured, and the conduction offsets on 40, many of them derived from measured gaps. They were 0.91 and 0.93 eV off (root mean square). Half of the valence offsets were within 0.38 eV, but 19 missed by over 1 eV, and the worst by 3.9 eV. Sorted afterwards, those with a face that is said to be made neutral by a partly filled plane, or with a warning of a field, did no better than predicting no change, and those with a gap of over 6 eV were about 1.2 eV off. The work and the dipole are unchecked. About a fifth of the library was added after this comparison: most of its magnets, ordered alloys and semimetals, every crystal of over 24 atoms, and those with Pr, Nd or a noble gas.", "properties": {"valence offset": {"bar": "missed, with a mean error in a change of 0.92 eV, against a bar of 0.35 and 1.76 for predicting no change", "least_change_taken_as_resolved": "0.95 eV"}, "conduction offset": {"bar": "missed, with a mean error in a change of 0.70 eV, against a bar of 0.35 and 1.42 for predicting no change", "least_change_taken_as_resolved": "0.95 eV"}}}, "warnings": ["Nothing tests how far the two crystals would react in time, or whether this interface could be grown. Other faces, endings or oxygen contents can give very different values."], "substrate": {"formula": "BN", "space_group": "P6_3/mmc", "lattice_lengths_A": [2.502, 2.502, 6.471], "face": "(0001)", "cells_in_the_ending": 1, "outer_planes_before_relaxing": "BN, BN at 3.2 Å", "on_the_relaxed_bare_face": "each element's outermost atom lies at a depth of 0.0 Å for B and 0.0 Å for N", "hse06_gap_eV": 5.52, "r2scan_rvv10_gap_without_spin_orbit_coupling_eV": 4.72, "spin_orbit_coupling_included": false, "bare_ionisation_energy_eV": 6.58, "bare_electron_affinity_eV": 1.07}, "film": {"formula": "HfS2", "space_group": "P-3m1", "lattice_lengths_A": [3.63, 3.63, 5.885], "face": "(0001)", "cells_in_the_ending": 1, "outer_planes_before_relaxing": "S, Hf at 1.4 Å, S at 2.9 Å", "on_the_relaxed_bare_face": "each element's outermost atom lies at a depth of 0.0 Å for S and 1.4 Å for Hf", "note": "The lattice lengths are the unstrained crystal's, and the bare levels the strained film's.", "hse06_gap_eV": 1.85, "r2scan_rvv10_gap_without_spin_orbit_coupling_eV": 1.33, "spin_orbit_coupling_included": true, "bare_ionisation_energy_eV": 6.95, "bare_electron_affinity_eV": 5.1}, "fit": "4 cells of HfS₂(0001) on 9 of BN(0001), with [1-210] along [11-20], in 48.8 Å² and 156 atoms; the film is strained by +3.4% and +3.4% in the plane and −2.2% along its normal", "values": {"valence_offset_eV": -0.13, "conduction_offset_eV": -3.8, "work_of_separation_J_per_m2": 0.3, "shortest_distance_across_A": 3.34, "interface_dipole_eV": 0.24, "alignment": "between types I and II, as the two valence edges are nearly level"}, "standard_errors": {}, "definitions": {"valence_offset_eV": "The film's valence edge less the substrate's.", "conduction_offset_eV": "The film's conduction edge less the substrate's.", "work_of_separation_J_per_m2": "The energy to part the interface into two relaxed slabs, with the film still strained.", "shortest_distance_across_A": "The shortest distance between an atom of the substrate and one of the film.", "interface_dipole_eV": "How far joining raises the film's levels against the substrate's, from where a common vacuum level puts them."}, "search": ["the learned potential PET-MAD, with D3's dispersion, relaxed 32 placings, and has a work of separation of 0.41 J/m² for this one", "BN ends, before relaxing and in one cell of its face, in BN, BN at 3.2 Å", "HfS₂ ends, before relaxing and in one cell of its face, in S, Hf at 1.4 Å, S at 2.9 Å"], "other_endings": [], "bonding": "shortest distance across 3.34 Å (S–B, the film's atom first); contacts within 1.17 times their covalent radii and 0.7 Å of both atoms' shortest: none", "structure": {"cell_A": [[7.507, 0.0, 0.0], [-3.753, 6.501, 0.0], [0.0, 0.0, 53.76]], "symbols": "B N B N B N B N B N B N B N B N B N B N B N B N B N B N B N B N B N B N B N B N B N B N B N B N B N B N B N B N B N B N B N B N B N B N B N B N B N B N B N B N B N B N B N B N B N B N B N B N B N B N B N B N B N B N S Hf S S Hf S S Hf S S Hf S S Hf S S Hf S S Hf S S Hf S S Hf S S Hf S S Hf S S Hf S S Hf S S Hf S S Hf S S Hf S", "substrate_atoms": 108, "positions_from_the_learned_potential_A": [[0.02, 1.44, 6.93], [1.27, 0.72, 6.93], [1.24, 0.71, 10.26], [-0.01, 1.44, 10.26], [0.0, 1.44, 13.63], [1.25, 0.72, 13.63], [1.25, 0.72, 16.86], [0.0, 1.44, 16.86], [0.01, 1.46, 20.22], [1.26, 0.74, 20.22], [1.25, 0.75, 23.54], [-0.01, 1.47, 23.53], [-1.23, 3.61, 6.93], [0.02, 2.89, 6.93], [-0.01, 2.88, 10.26], [-1.26, 3.6, 10.26], [-1.25, 3.61, 13.63], [0.0, 2.89, 13.63], [0.0, 2.89, 16.86], [-1.25, 3.61, 16.86], [-1.24, 3.62, 20.22], [0.01, 2.9, 20.22], [-0.0, 2.92, 23.53], [-1.26, 3.64, 23.49], [-2.49, 5.78, 6.93], [-1.23, 5.06, 6.93], [-1.26, 5.05, 10.26], [-2.51, 5.77, 10.26], [-2.5, 5.78, 13.63], [-1.25, 5.06, 13.63], [-1.25, 5.06, 16.86], [-2.5, 5.78, 16.86], [-2.49, 5.79, 20.22], [-1.24, 5.07, 20.21], [-1.26, 5.08, 23.51], [-2.51, 5.81, 23.51], [2.52, 1.44, 6.93], [3.77, 0.72, 6.93], [3.74, 0.71, 10.26], [2.49, 1.44, 10.26], [2.5, 1.44, 13.63], [3.75, 0.72, 13.63], [3.75, 0.72, 16.86], [2.5, 1.44, 16.86], [2.51, 1.46, 20.22], [3.76, 0.74, 20.22], [3.75, 0.75, 23.54], [2.5, 1.47, 23.54], [1.27, 3.61, 6.93], [2.52, 2.89, 6.93], [2.49, 2.88, 10.26], [1.24, 3.6, 10.26], [1.25, 3.61, 13.63], [2.5, 2.89, 13.63], [2.5, 2.89, 16.86], [1.25, 3.61, 16.86], [1.26, 3.62, 20.22], [2.51, 2.9, 20.22], [2.5, 2.92, 23.54], [1.25, 3.64, 23.53], [0.02, 5.78, 6.93], [1.27, 5.06, 6.93], [1.24, 5.05, 10.26], [-0.01, 5.77, 10.26], [0.0, 5.78, 13.63], [1.25, 5.06, 13.63], [1.25, 5.06, 16.86], [0.0, 5.78, 16.86], [0.01, 5.79, 20.22], [1.26, 5.07, 20.22], [1.25, 5.08, 23.54], [-0.01, 5.81, 23.53], [5.02, 1.44, 6.93], [6.27, 0.72, 6.93], [6.25, 0.71, 10.26], [4.99, 1.44, 10.26], [5.0, 1.44, 13.63], [6.26, 0.72, 13.63], [6.26, 0.72, 16.86], [5.0, 1.44, 16.86], [5.01, 1.46, 20.22], [6.26, 0.74, 20.22], [6.25, 0.75, 23.54], [5.0, 1.47, 23.52], [3.77, 3.61, 6.93], [5.02, 2.89, 6.93], [5.0, 2.88, 10.26], [3.74, 3.6, 10.26], [3.75, 3.61, 13.63], [5.0, 2.89, 13.63], [5.0, 2.89, 16.86], [3.75, 3.61, 16.86], [3.76, 3.63, 20.22], [5.01, 2.9, 20.21], [5.0, 2.92, 23.51], [3.75, 3.64, 23.51], [2.52, 5.78, 6.93], [3.77, 5.06, 6.93], [3.74, 5.05, 10.26], [2.49, 5.77, 10.26], [2.5, 5.78, 13.63], [3.75, 5.06, 13.63], [3.75, 5.06, 16.86], [2.5, 5.78, 16.86], [2.51, 5.79, 20.22], [3.76, 5.07, 20.22], [3.75, 5.08, 23.53], [2.5, 5.81, 23.55], [2.85, 1.31, 46.83], [0.98, 2.39, 45.45], [2.85, 3.48, 44.08], [2.85, 1.31, 41.07], [0.97, 2.4, 39.69], [2.85, 3.48, 38.31], [2.85, 1.31, 35.31], [0.97, 2.4, 33.93], [2.85, 3.48, 32.55], [2.85, 1.3, 29.53], [0.97, 2.38, 28.18], [2.84, 3.46, 26.78], [4.73, 4.56, 46.83], [2.86, 5.64, 45.45], [0.98, 0.22, 44.08], [4.72, 4.57, 41.07], [2.85, 5.65, 39.69], [0.97, 0.23, 38.31], [4.72, 4.57, 35.31], [2.85, 5.65, 33.93], [0.97, 0.23, 32.55], [4.72, 4.55, 29.53], [2.84, 5.63, 28.16], [0.97, 0.21, 26.78], [6.61, 1.31, 46.83], [4.73, 2.39, 45.45], [-0.9, 3.48, 44.08], [6.6, 1.31, 41.07], [4.72, 2.4, 39.69], [-0.91, 3.48, 38.31], [6.6, 1.31, 35.31], [4.72, 2.4, 33.93], [-0.91, 3.48, 32.55], [6.6, 1.3, 29.53], [4.72, 2.38, 28.17], [-0.9, 3.46, 26.78], [0.98, 4.56, 46.83], [-0.9, 5.64, 45.45], [4.73, 0.22, 44.08], [0.97, 4.57, 41.07], [-0.91, 5.65, 39.69], [4.72, 0.23, 38.31], [0.97, 4.57, 35.31], [-0.91, 5.65, 33.93], [4.72, 0.23, 32.55], [0.97, 4.55, 29.53], [-0.91, 5.63, 28.17], [4.72, 0.21, 26.78]], "relaxed_positions_A": [[0.02, 1.44, 6.93], [1.27, 0.72, 6.93], [1.24, 0.71, 10.26], [-0.01, 1.44, 10.26], [0.0, 1.44, 13.63], [1.25, 0.72, 13.63], [1.25, 0.72, 16.86], [0.0, 1.44, 16.86], [0.01, 1.46, 20.19], [1.26, 0.74, 20.2], [1.25, 0.74, 23.51], [0.0, 1.47, 23.51], [-1.23, 3.61, 6.93], [0.02, 2.89, 6.93], [-0.01, 2.88, 10.26], [-1.26, 3.6, 10.26], [-1.25, 3.61, 13.63], [0.0, 2.89, 13.63], [0.0, 2.89, 16.86], [-1.25, 3.61, 16.86], [-1.24, 3.62, 20.19], [0.01, 2.9, 20.2], [0.0, 2.91, 23.49], [-1.25, 3.63, 23.46], [-2.49, 5.78, 6.93], [-1.23, 5.06, 6.93], [-1.26, 5.05, 10.26], [-2.51, 5.77, 10.26], [-2.5, 5.78, 13.63], [-1.25, 5.06, 13.63], [-1.25, 5.06, 16.86], [-2.5, 5.78, 16.86], [-2.5, 5.79, 20.19], [-1.24, 5.07, 20.19], [-1.25, 5.08, 23.48], [-2.5, 5.8, 23.49], [2.52, 1.44, 6.93], [3.77, 0.72, 6.93], [3.74, 0.71, 10.26], [2.49, 1.44, 10.26], [2.5, 1.44, 13.63], [3.75, 0.72, 13.63], [3.75, 0.72, 16.86], [2.5, 1.44, 16.86], [2.51, 1.46, 20.19], [3.76, 0.74, 20.2], [3.75, 0.75, 23.51], [2.5, 1.47, 23.52], [1.27, 3.61, 6.93], [2.52, 2.89, 6.93], [2.49, 2.88, 10.26], [1.24, 3.6, 10.26], [1.25, 3.61, 13.63], [2.5, 2.89, 13.63], [2.5, 2.89, 16.86], [1.25, 3.61, 16.86], [1.26, 3.62, 20.19], [2.51, 2.9, 20.2], [2.5, 2.91, 23.51], [1.25, 3.63, 23.51], [0.02, 5.78, 6.93], [1.27, 5.06, 6.93], [1.24, 5.05, 10.26], [-0.01, 5.77, 10.26], [0.0, 5.78, 13.63], [1.25, 5.06, 13.63], [1.25, 5.06, 16.86], [0.0, 5.78, 16.86], [0.01, 5.79, 20.2], [1.26, 5.07, 20.2], [1.25, 5.08, 23.51], [0.0, 5.8, 23.5], [5.02, 1.44, 6.93], [6.27, 0.72, 6.93], [6.25, 0.71, 10.26], [4.99, 1.44, 10.26], [5.0, 1.44, 13.63], [6.26, 0.72, 13.63], [6.26, 0.72, 16.86], [5.0, 1.44, 16.86], [5.01, 1.46, 20.2], [6.26, 0.74, 20.2], [6.26, 0.75, 23.51], [5.01, 1.47, 23.5], [3.77, 3.61, 6.93], [5.02, 2.89, 6.93], [5.0, 2.88, 10.26], [3.74, 3.6, 10.26], [3.75, 3.61, 13.63], [5.0, 2.89, 13.63], [5.0, 2.89, 16.86], [3.75, 3.61, 16.86], [3.76, 3.62, 20.19], [5.01, 2.9, 20.19], [5.01, 2.91, 23.48], [3.75, 3.63, 23.49], [2.52, 5.78, 6.93], [3.77, 5.06, 6.93], [3.74, 5.05, 10.26], [2.49, 5.77, 10.26], [2.5, 5.78, 13.63], [3.75, 5.06, 13.63], [3.75, 5.06, 16.86], [2.5, 5.78, 16.86], [2.51, 5.79, 20.2], [3.76, 5.07, 20.2], [3.75, 5.08, 23.5], [2.5, 5.8, 23.52], [2.85, 1.3, 46.85], [0.98, 2.38, 45.47], [2.85, 3.47, 44.09], [2.84, 1.31, 41.08], [0.97, 2.39, 39.71], [2.84, 3.47, 38.33], [2.84, 1.31, 35.33], [0.97, 2.39, 33.95], [2.84, 3.47, 32.57], [2.84, 1.3, 29.56], [0.96, 2.38, 28.18], [2.84, 3.46, 26.8], [4.73, 4.55, 46.85], [2.85, 5.63, 45.47], [0.97, 0.22, 44.09], [4.72, 4.56, 41.08], [2.84, 5.64, 39.71], [0.97, 0.22, 38.33], [4.72, 4.56, 35.33], [2.84, 5.64, 33.95], [0.97, 0.22, 32.57], [4.72, 4.55, 29.55], [2.84, 5.63, 28.17], [0.96, 0.22, 26.79], [6.6, 1.3, 46.85], [4.73, 2.38, 45.47], [-0.91, 3.47, 44.09], [6.6, 1.31, 41.08], [4.72, 2.39, 39.71], [-0.91, 3.47, 38.33], [6.6, 1.31, 35.33], [4.72, 2.39, 33.95], [-0.91, 3.47, 32.57], [6.59, 1.3, 29.55], [4.72, 2.38, 28.17], [-0.91, 3.47, 26.79], [0.97, 4.55, 46.85], [-0.9, 5.63, 45.47], [4.72, 0.22, 44.09], [0.97, 4.56, 41.08], [-0.91, 5.64, 39.71], [4.72, 0.22, 38.33], [0.97, 4.56, 35.33], [-0.91, 5.64, 33.95], [4.72, 0.22, 32.57], [0.97, 4.55, 29.55], [-0.91, 5.63, 28.17], [4.72, 0.22, 26.79]], "largest_force_eV_per_A": 0.042}, "notes_on_the_results": {"warnings": ["In the slab of HfS₂, the elements' potentials have shifted from the bulk's by amounts that differ by 0.32 eV, and their mean places its edges."]}, "run_times": ["structure search with the learned potential PET-MAD and D3 (156 atoms): 526 s on 16 vCPUs (AMD EPYC).", "r²SCAN+rVV10 potentials and edges of a bulk crystal in our DFT code, 2 runs (3 to 4 atoms): 3 to 5 s each on 16 vCPUs (AMD EPYC).", "HSE06 band edges of a bulk crystal in our DFT code, 2 runs (3 to 4 atoms): 4 to 8 s each on 16 vCPUs (AMD EPYC).", "r²SCAN+rVV10 relaxation of a slab in our DFT code, 3 runs (48 to 156 atoms): 43 to 250 s each on 16 vCPUs (AMD EPYC, Intel Xeon).", "r²SCAN+rVV10 single point of a slab in our DFT code, 3 runs (48 to 156 atoms): 28 to 173 s each on 16 vCPUs (AMD EPYC)."]}